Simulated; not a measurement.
{"formula": "Pd12Au6Sb", "space_group": "R-3", "property": "orbital make-up of the electronic states", "method": {"name": "r²SCAN, with Löwdin's projections of the states", "program": "our DFT code", "known_error": "In our tests on 61 crystals, our DFT code and VASP agreed within 0.05 eV on a centre and 1 point on a share nine times in ten, but another choice of orbitals often changes a share by 10 to 60% of itself, and typically moves a centre by 0.1 eV, or by 0.3 for an early metal's d and 0.7 for a metal's p."}, "notes": ["Our DFT code projects the states on free atoms' orbitals, made orthogonal by Löwdin's method, and our own script averages over energy, so counts and shares are approximate.", "A shell's centre is the mean energy of the middle 80% of its filled states, over all its element's atoms, and its marks are the means around their 10% and 90% points. Its count includes its share of the bonds, so a formally empty shell has one too.", "Energies are from the Fermi level, and states are counted down to −12 eV, or −17 for Sb 5s and Sb 5p. A shell may have gaps between its marks, so its centre is a mean and needn't be a level. Weight in a distant band can pull a mark far out, and the centre too.", "Densities of states are of both spins, and are converged to about 5%, except beside narrow peaks and in dips. Those at the Fermi level are averaged over about 0.1 eV, so beside a steep edge they take in its tail.", "The rest of the states lies in shells that aren't named, such as most elements' outer s, or in no orbital, as between the atoms. Most metals' empty p shells aren't projected on, so their neighbours' counts and shares take in part of that weight.", "These states are calculated without spin–orbit coupling, which would split Au 5d and Sb 5p."], "values": {"filled_shells": {"Pd 4d": {"electrons_per_atom": 9.4, "centre_eV": -2.27, "lower_mark_eV": -4.7, "upper_mark_eV": -0.5}, "Au 5d": {"electrons_per_atom": 9.7, "centre_eV": -4.03, "lower_mark_eV": -5.6, "upper_mark_eV": -1.4}, "Sb 5s": {"electrons_per_atom": 1.5, "centre_eV": -10.4, "lower_mark_eV": -10.9, "upper_mark_eV": -3.5}, "Sb 5p": {"electrons_per_atom": 3.0, "centre_eV": -4.79, "lower_mark_eV": -6.1, "upper_mark_eV": -1.7}}, "states_at_the_fermi_level_per_eV_per_atom": 0.58, "mean_states_per_eV_per_atom_in_ranges_from_the_fermi_level": {"−1.5 to 0 eV": 1.62, "−0.3 to 0 eV": 1.01, "0 to 0.3 eV": 0.41, "0 to 1.5 eV": 0.32}, "shares_at_the_fermi_level_percent": {"Pd 4d": 74, "Au 5d": 8, "Sb 5p": 3, "Sb 5s": 1, "the rest": 14}, "states_at_the_fermi_level_per_eV_per_atom_of_its_element": {"Pd 4d": 0.68, "Au 5d": 0.14, "Sb 5s": 0.14, "Sb 5p": 0.39}}, "structure": {"cell": {"a": 12.294, "c": 6.939}, "sites": [["Pd", "18f", 0.0179, 0.1393, 0.6683], ["Pd", "18f", 0.072, 0.5619, 0.6662], ["Au", "18f", 0.034, 0.2792, 0.3347], ["Sb", "3a", 0, 0, 0]], "relaxed_in": "r²SCAN", "starting_structure": "a guess, made by putting other elements into another crystal's structure, and relaxing or resizing it with learned potentials"}, "ground_state": {"method": "r²SCAN", "program": "our DFT code", "energy_above_hull_meV_per_atom": 2, "magnetic_order": "none"}, "notes_on_the_results": {"notes": ["Within 1.5 eV of the Fermi level the density of states, per eV and atom and averaged over about 0.1 eV, is highest (2.01) at −0.55 eV. Within 1.5 eV of the Fermi level it is lowest (0.26) at +1.05 eV."]}, "run_times": {"this_property": ["Our DFT code, r²SCAN single point with density of states (19 atoms, 6×6×6 k-mesh, 12×12×12 k-mesh for the density of states): 65 s on 16 vCPUs (AMD EPYC)."]}}